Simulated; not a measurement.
{"formula": "Sc4AsS3", "space_group": "Cmmm", "property": "plasma frequency and Fermi velocity", "method": {"name": "r²SCAN", "program": "The DFT code and BoltzTraP2 26.3.1", "known_error": "In our tests on 28 metals, its plasma frequencies missed the measured ones by 13% in the median and were mostly too high, most of all in the magnets Fe and FeSn, at 1.7 and 2.6 times the measured."}, "notes": ["BoltzTraP2 interpolated the bands from 4176 irreducible k-points. The sums over the Fermi surface are at 300 K, without spin–orbit coupling. The plasma frequency is Drude's, unscreened. All electrons are taken to have one mean free path λ, which isn't calculated. Correlations that make electrons heavier are left out."], "structure": {"cell": {"a": 7.466, "b": 10.554, "c": 3.735}, "sites": [["Sc", "4g", 0.2465, 0, 0], ["Sc", "4j", 0, 0.2483, 0.5], ["As", "2c", 0.5, 0, 0.5], ["S", "2d", 0, 0, 0.5], ["S", "4e", 0.25, 0.25, 0]], "relaxed_in": "r²SCAN", "starting_structure": "a guess, made by putting other elements into a known structure and scaling its cell"}, "values": {"plasma_frequency_eV": 5.01, "rms_fermi_velocity_1e5_m_per_s": 6.14, "resistivity_times_mean_free_path_1e-16_ohm_m2": 12.8, "lowest_plasma_frequency_eV": 4.93, "highest_plasma_frequency_eV": 5.07, "resistivity_times_mean_free_path_along_best_axis_1e-16_ohm_m2": 12.5, "resistivity_times_mean_free_path_along_worst_axis_1e-16_ohm_m2": 13.3}, "ground_state": {"method": "r²SCAN", "program": "dft", "energy_above_hull_meV_per_atom": 12, "magnetic_order": "none"}, "notes_on_the_results": {"notes": ["The plasma frequency is 5.07 eV along b, 5.03 along a and 4.93 along c, with a root mean square of 5.01. On their own k-mesh, these sums have 0.47 states per eV and atom at the Fermi level.", "The resistivity times λ is 12.5 × 10⁻¹⁶ Ω m² along b, 12.6 along a and 13.3 along c, with a harmonic mean of 12.8."]}, "run_times": {"this_property": ["r²SCAN single point with band energies (8 atoms, 324 k-points, bands at 100 k-points): 20 s on 4 vCPUs (AMD EPYC).", "r²SCAN single point with band energies, 9 runs (8 atoms, 324 k-points): from 9 s (bands at 320 k-points) to 28 s (bands at 1,586 k-points) on 16 vCPUs (AMD EPYC), summing to 2.5 min.", "BoltzTraP2, band interpolation and Boltzmann transport, 4 runs (8 atoms, 6 bands): from 5 s (100 irreducible k-points) to 20 s (1,586 irreducible k-points) on 4 vCPUs (Intel Xeon), summing to 38 s.", "BoltzTraP2, band interpolation and Boltzmann transport (8 atoms, 6 bands, 4,176 irreducible k-points): 55 s on 32 vCPUs (Intel Xeon).", "Together these used 74 vCPU-minutes."]}}